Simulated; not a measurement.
{"property": "nucleation of a metal on a surface: a small cluster, flat against heaped", "metal": "Sn", "atoms": 4, "substrate": "β-Si₃N₄(10-10) with 4.5 NH₂ and 4.5 NH per nm²", "series": ["Sn clusters on β-Si₃N₄(10-10) with 4.5 NH₂ and 4.5 NH per nm², by the number of atoms", "Clusters of 4 atoms on β-Si₃N₄(10-10) with 4.5 NH₂ and 4.5 NH per nm², by the metal", "Clusters of 4 Sn atoms, by the substrate"], "slab": "The slab was cut from the bulk crystal, with six planes of Si. Its lowest layers are held at the bulk's places, and their cut bonds are capped with H. Its top was annealed with the learned potential PET-MAD-S 1.6, and r²SCAN+rVV10 then chose among several forms. Its cell has 120 atoms.", "method": "Plane-wave PAW DFT, with a dipole correction, a 2×2 k-mesh and 0.03 eV of Gaussian smearing, from which the energies are extrapolated to none. r²SCAN+rVV10 (cutoff 510 eV) chose the structures. PBEsol (510 eV) and rev-vdW-DF2 (510 eV) relaxed those again wherever they give a value, with no wider search. All are on r²SCAN+rVV10's lattice. HSE06+D3(BJ) (510 eV) gives single points on r²SCAN+rVV10's structures. In the DFT code each final energy had a search for lower electronic states with collinear spins, which doesn't try every magnetic order. There is no spin–orbit, zero-point or thermal term, and no vibrations were calculated. The free atom is in each method's lowest state, which needn't be the real atom's.", "search": "The learned potentials PET-MAD-S v1.6.0 and PET-OMat-S v1.0.0 (with D3) and a third one relaxed 470 random, grown and altered starts, and any that split or came within 4.3 Å of its periodic image was dropped. r²SCAN+rVV10 at 450 eV on a 1×1 k-mesh shifted off Γ began to relax 18 of their low structures, and went on with 8, of which 3 had the full settings. A potential also chose some of the relaxations' steps, but every structure here ends on DFT's own forces (at most 0.06 eV/Å, or 0.08 in the other relaxed methods).", "definitions": "A cluster is heaped if an atom sits on top of others, or stands over 1.2 Å above one and clearly further from the slab, so an upright one counts. Any other is called flat, and can be tilted, puckered or even three-dimensional. Either may be a saddle. One under which a bond of the slab has parted counts apart, as reacted. Reactions, alloying and defects weren't searched for. But for their difference, the energies are of the lower of flat and heaped, and a positive binding is a gain.", "known_errors": "This method missed our own marks against measurements. In r²SCAN+rVV10, dimers' binding on metals had a median error of 47% (0.09 eV; always guessing the measured median gives 34%), too strong in 6 of 14, with the right sign in 10 of 11 changes over 0.1 eV. Lone atoms' binding, nearly all on metals, had a median error of 26% (0.53 eV; always guessing the measured median gives 15%), too strong in 21 of 26, with the right sign in 48 of 62 changes over 0.1 eV. Whether the flat cluster of six is the lower gave the observed wetting in 50 of 59 pairs, and wrongly said 'wets' in 9 and 'does not wet' in 0, while guessing that metals alone are wetted gets 50. No nitride, silica or passivated face was among these. A search of twice the effort from another seed, on 25 random pairs of this sort, ended over 0.1 eV lower for 8 of 129 structures and as much higher for 1 (by at most 1.2 eV, or 11% of that one's binding against free atoms). It found 6 forms that the first hadn't, and missed 3. With a denser mesh (and a metal one layer thicker) or a wider sheet, the binding per atom of 12 clusters of four against free atoms moved by at most 0.09 eV (2%). Heaped less flat moved by at most 0.11 eV (10% of its mean size), but for one case whose new search missed the lowest heap, by 2.0 eV.", "doubts": ["Some of these results are doubtful; see the notes after them."], "note": "Its flat form's atoms differ in height by 1.6 Å, so that form isn't a level layer.", "energies_eV": {"heaped less flat, for the whole cluster (positive if flat is lower)": {"r²SCAN+rVV10": -0.12, "PBEsol": -0.15, "rev-vdW-DF2": -0.16, "HSE06+D3(BJ)": -0.03}, "binding per atom, against lone adatoms": {"r²SCAN+rVV10": 1.2, "PBEsol": 1.43, "rev-vdW-DF2": 1.29, "HSE06+D3(BJ)": 1.16}, "binding of the last atom, against a lone adatom": {"r²SCAN+rVV10": 2.34, "PBEsol": 2.58, "rev-vdW-DF2": 2.38}, "binding per atom, against free atoms": {"r²SCAN+rVV10": 2.64, "PBEsol": 2.76, "rev-vdW-DF2": 2.62, "HSE06+D3(BJ)": 2.69}, "binding against two clusters, of 2 and 2 atoms": {"r²SCAN+rVV10": 2.18, "PBEsol": 2.24, "rev-vdW-DF2": 2.07, "HSE06+D3(BJ)": 1.91}}, "agreement_on_the_sign": {"heaped less flat, for the whole cluster (positive if flat is lower)": "too close to tell, as a value is within 0.05 eV of zero", "binding per atom, against lone adatoms": "all 4 methods agree"}, "structures_in_r²SCAN+rVV10": {"surface_cell_ang": [[11.56, 0.0], [-1.57, 11.45]], "flat": {"shape": "planar", "raised_atoms": 0, "distances_between_neighbours_ang": [2.76, 2.8, 2.91, 2.93, 2.99], "each_atom's_nearest_in_the_slab_ang": ["H 2.79, H 2.88", "H 2.91, H 3.32", "N 2.36", "H 2.82"], "heights_over_the_clean_slab's_highest_atom_but_H_ang": [1.1, 1.8, 1.83, 2.7], "largest_move_of_a_slab_atom_but_H_ang": 0.31, "bader_charge_e": -0.01, "atoms'_Hirshfeld_moments_muB": [0.0, 0.0, 0.0, 0.0], "moment_of_the_cell_muB": 0.0, "highest_filled_and_lowest_empty_level_on_the_mesh_from_the_vacuum_eV": [-4.66, -2.93], "binding_within_the_cluster_lifted_off_and_frozen_eV": 8.98, "binding_of_that_frozen_cluster_to_the_slab_eV": 1.44, "distance_to_its_periodic_image_ang": 6.6, "atoms_from_its_middle_ang": ["Sn -1.22 -0.18 -0.76", "Sn 0.33 -2.40 -0.06", "Sn -0.31 2.51 -0.02", "Sn 1.20 0.07 0.84"], "nearest_slab_atoms_ang": ["N 1.23 2.81 -1.78", "H 1.60 3.72 -1.52", "H 1.97 2.12 -1.56", "H -2.47 0.47 -3.17", "N -1.11 4.48 -1.86", "H 2.65 -0.09 -1.57", "H -0.29 -1.43 -3.18", "H -1.07 -4.62 -1.31", "H -0.50 5.12 -1.36", "H -2.05 4.68 -1.53", "H -3.16 -2.72 -1.33"]}, "heaped": {"shape": "planar", "raised_atoms": 2, "distances_between_neighbours_ang": [2.78, 2.79, 2.9, 2.92, 2.93], "each_atom's_nearest_in_the_slab_ang": ["H 3.62", "H 2.82, H 2.94, H 3.16", "H 3.37", "N 2.34"], "heights_over_the_clean_slab's_highest_atom_but_H_ang": [3.52, 1.31, 3.39, 1.14], "largest_move_of_a_slab_atom_but_H_ang": 0.31, "bader_charge_e": -0.02, "atoms'_Hirshfeld_moments_muB": [0.0, 0.0, 0.0, 0.0], "moment_of_the_cell_muB": 0.0, "highest_filled_and_lowest_empty_level_on_the_mesh_from_the_vacuum_eV": [-4.98, -2.98], "binding_within_the_cluster_lifted_off_and_frozen_eV": 9.05, "binding_of_that_frozen_cluster_to_the_slab_eV": 1.49, "distance_to_its_periodic_image_ang": 8.9, "atoms_from_its_middle_ang": ["Sn 1.62 -1.33 1.18", "Sn 1.02 0.25 -1.03", "Sn -0.97 -0.30 1.05", "Sn -1.68 1.38 -1.20"], "nearest_slab_atoms_ang": ["N -2.86 -0.33 -2.29", "H -3.81 -0.19 -1.93", "H -2.45 -1.22 -1.99", "H 0.58 1.24 -3.64", "H -0.42 -2.23 -1.66", "H -1.51 3.06 -3.66", "H -4.55 1.89 -1.80", "H 2.64 -0.56 -3.61"]}}, "states_in_HSE06+D3(BJ)": {"flat": {"moment_of_the_cell_muB": 0.0, "highest_filled_and_lowest_empty_level_on_the_mesh_from_the_vacuum_eV": [-4.84, -2.68]}, "heaped": {"moment_of_the_cell_muB": 0.0, "highest_filled_and_lowest_empty_level_on_the_mesh_from_the_vacuum_eV": [-5.15, -2.77]}, "clean slab": {"band_edges_from_the_vacuum_on_a_2x2_mesh_through_Gamma_eV": [-5.44, -0.76]}, "D3's_part_of_heaped_less_flat_which_can_jump_with_coordination_eV": 0.22}, "lone_adatom": {"binding_against_the_free_atom_eV": {"r²SCAN+rVV10": 1.44, "PBEsol": 1.33, "rev-vdW-DF2": 1.33, "HSE06+D3(BJ)": 1.53}, "in_r²SCAN+rVV10": {"each_atom's_nearest_in_the_slab_ang": ["N 2.34"], "heights_over_the_clean_slab's_highest_atom_but_H_ang": [1.13], "largest_move_of_a_slab_atom_but_H_ang": 0.28, "bader_charge_e": -0.03, "atoms'_Hirshfeld_moments_muB": [1.6], "moment_of_the_cell_muB": 2.0, "highest_filled_and_lowest_empty_level_on_the_mesh_from_the_vacuum_eV": [-3.68, -1.89]}}, "free_atom's_unpaired_electrons": {"r²SCAN+rVV10": 2.0, "PBEsol": 2.0, "rev-vdW-DF2": 2.0, "HSE06+D3(BJ)": 2.0}, "clean_slab_in_r²SCAN+rVV10": {"band_edges_from_the_vacuum_on_a_2x2_mesh_through_Gamma_eV": [-4.8, -0.71]}, "other_runs": "Those of the lone adatom, the clean slab and the other references are in this pair's record of two atoms, and each smaller cluster's in its own.", "notes_on_the_results": {"doubts": ["Under the lone adatom, a slab atom over 4.5 Å away moved by 1.2 Å, so its energy may include a change of the surface itself.", "Under the heaped cluster of 3, a slab atom over 4.5 Å away moved by 1.0 Å, so its energy may include a change of the surface itself.", "Under the heaped cluster, a slab atom over 4.5 Å away moved by 1.2 Å, so its energy may include a change of the surface itself.", "The program questioned the state or energy of the free atom in PBEsol (fractionally_occupied_shell) and the free atom in rev-vdW-DF2 (fractionally_occupied_shell)."]}, "run_times": ["relaxations with a learned potential, and not DFT, 5 runs (124 atoms): 1 to 40 s each on one shared H100.", "search for a cluster's structures on the learned potential PET-MAD-S v1.6.0 (124 atoms): 925 s on 8 vCPUs (Intel Xeon).", "search for a cluster's structures on the learned potential PET-OMat-S v1.0.0 (124 atoms): 1,216 s on 8 vCPUs (AMD EPYC).", "r²SCAN+rVV10 points of a first look at a cluster, in the DFT code, 8 runs (124 atoms): 11 to 12 s each on one H100.", "r²SCAN+rVV10 points of a first look at a cluster (first steps chosen on PET-MAD-S v1.6.0, corrected to them), in the DFT code, 7 runs (124 atoms): 21 to 28 s each on one H100.", "r²SCAN+rVV10 points of a first look at a cluster (first steps chosen on PET-OMat-S v1.0.0, corrected to them), in the DFT code, 3 runs (124 atoms): 18 to 26 s each on one H100.", "r²SCAN+rVV10 points that relax a cluster, in the DFT code, 6 runs (124 atoms): 10 to 12 s each on one H100.", "r²SCAN+rVV10 points that relax a cluster (first steps chosen on PET-OMat-S v1.0.0, corrected to them), in the DFT code, 2 runs (124 atoms): 18 to 21 s each on one H100.", "r²SCAN+rVV10 points that relax a cluster, with the search for lower states, in the DFT code, 2 runs (124 atoms): 21 s each on one H100.", "r²SCAN+rVV10 points that relax a cluster, with the search for lower states (first steps chosen on PET-OMat-S v1.0.0, corrected to them), in the DFT code (124 atoms): 25 s on one H100.", "PBEsol points that relax a cluster, with the search for lower states, in the DFT code, 2 runs (124 atoms): 23 to 26 s each on one H100.", "rev-vdW-DF2 points that relax a cluster, with the search for lower states, in the DFT code, 2 runs (124 atoms): 22 to 33 s each on one H100.", "HSE06+D3(BJ) single point of a cluster on its slab, with the search for lower states, in the DFT code, 2 runs (124 atoms): 37 s each on one H100.", "r²SCAN+rVV10 single points of a cluster lifted off its slab, with the search for lower states, in the DFT code, 2 runs (4 atoms): 10 s each on one H100."]}